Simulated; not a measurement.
{"subject": "Diffusion of Ru along the Σ9 (221)[1-10] symmetric tilt boundary of Ir (fcc)", "series": ["Solutes and the host's own atoms diffusing along the Σ9 (221)[1-10] symmetric tilt boundary of Ir (fcc), in which the moving element changes", "Diffusion of Ru along grain boundaries of Ir (fcc), in which the boundary changes", "Diffusion of Ru along the Σ9 (221)[1-10] symmetric tilt boundary of metals, in which the host changes"], "method": "Plane-wave PAW r²SCAN, at a cutoff of 570 eV, with no spin–orbit coupling, zero-point energy, tunnelling or entropy. The periodic cell has 152 sites and one defect, 9.8 Å from its images. Its size is fixed, as are the atoms at its second boundary, 12.5 Å away. The perfect crystal's cell has 108 sites, and meshes that are about as dense. A learned potential proposed the defect's forms and the hops between them, some of several atoms at once, within about 4.5 Å of the boundary. An optimiser of ours then relaxed on r²SCAN's forces the forms that might be lowest, and the forms and saddles of the lowest routes, aiming at 0.03 eV/Å, on 4 k-points and with a Gaussian smearing of 0.25 eV. Those runs had no spin. It passed by those of the host's hops that the potential, corrected by the case's DFT results, put about 0.3 eV or more under their route's top. Hops in which atoms pass from site to site in a ring round the cell were left out. Each relaxed hop was traced from end to end, in steps that move no atom by more than about 1 Å, so a short one may have no points but its ends and its top. No frequencies were calculated. Each energy is a single point on 28 k-points, with a search for lower electronic states, extrapolated from a smearing of 0.15 eV. There the program solves a few k-points and interpolates to the rest, and the search's trials take a coarser mesh. The other methods are such single points on r²SCAN's deciding structures, on 28 k-points, scaled to their own volume of Ir: PBEsol (360 eV, lengths × 0.9959) and RPBE (360 eV, lengths × 1.011). Lengths, charges and moments are r²SCAN's. A route is a chain of hops that carries Ru on without end, at least partly along the named direction, and its migration barrier is its highest point over that defect's lowest form. A guest and its vacancy or extra atom travel together, within about half the cell's width, so routes on which they part are left out. Each activation energy counts from the lowest state in its own cell, so where the boundary binds the mover it can have a higher one than the crystal and still carry more. An activation energy adds the cost of forming that defect from the lowest state of Ru in the same cell, with the host's atoms taken from or given to the perfect crystal.", "known_errors": "In random cases without a gap, a second search, twice as hard and on another potential, changed the easiest direction's value by 0.03 eV on average (2% of the mean value), and by over 0.1 eV in 4 of 32, and the other direction's by 0.02 eV on average (1% of the mean value), and by over 0.1 eV in 3 of 32. In tests, mostly of metals' grain boundaries, a new search in a cell of about twice the area changed the easiest direction's value by 0.15 eV on average (8% of the mean value), and by over 0.1 eV in 7 of 12, and the other direction's by 0.13 eV on average (6% of the mean value), and by over 0.1 eV in 3 of 11. One ordered boundary or interface at 0 K isn't a real one, which is more disordered and has many routes.", "lab_check": "This sort missed its lab check, of activation energies in metals. Differences between guests in one metal were off by 0.41 eV, or 148% of their measured size. Differences between metals' self-diffusion were off by 0.50 eV, or 54% of their measured size. Most guests' measurements are of the triple product, which includes segregation, and were compared with the route's top over the guest in the perfect crystal. The median of three of our higher-energy boundaries stood for a polycrystal. Each was taken in its easiest direction, though a real polycrystal needs the harder ones too.", "clean_boundary": {"method": "r²SCAN", "crystal": "fcc", "sigma": 9, "disorientation_deg": 38.94, "energy_J_m2": 1.286, "excess_volume_A": 0.3, "work_of_separation_J_m2": 4.45, "roomiest_hole_radius_A": 2.12, "roomiest_hole_radius_in_the_bulk_A": 1.92, "repeat_in_coincidence_cells": 1, "found_by": "A search of 1,811 trials on interatomic potentials, ranked by the learned PET-MAD, varied the grains' slide, the boundary's number of atoms and its repeat, at the crystal's composition. r²SCAN relaxed the lowest candidates, and this is the lowest of those that ended soundly, or the simplest that ties with it."}, "doubts": ["Some of these results are doubtful; see the notes after them."], "in_the_perfect_crystal": [{"defect": "Ru on a site", "searched": {"PET-MAD": {"starts": 5, "forms": 1}, "r²SCAN": {"forms": 1}}, "forms": [{"form": "A", "Ru": {"neighbours_A": {"Ir": [2.71, 2.71, 2.71, 2.71, 2.71, 2.71, 2.71, 2.71, 2.71, 2.71, 2.71, 2.71]}, "next_atom_beyond_those_A": 3.84, "Voronoi_volume_A3": 14.0, "from_the_nearest_Ir_site_A": 0.0, "Bader_charge_e": 0.38}, "over_the_lowest_form_eV": {"r²SCAN": 0.0}}], "lowest_form_over_the_lowest_state_of_Ru_here_eV": {"r²SCAN": 0.0, "PBEsol": 0.0, "RPBE": 0.0}}, {"defect": "Ru in place of Ir, with one Ir vacancy", "searched": {"PET-MAD": {"starts": 20, "forms": 5, "paths": 9}, "r²SCAN": {"forms": 5, "paths": 2}}, "forms": [{"form": "A", "Ru": {"neighbours_A": {"Ir": [2.7, 2.7, 2.7, 2.7, 2.71, 2.71, 2.72, 2.72, 2.72, 2.72, 2.73, 2.73]}, "next_atom_beyond_those_A": 3.83, "Voronoi_volume_A3": 14.1, "from_the_nearest_Ir_site_A": 0.02, "Bader_charge_e": 0.4}, "emptiest_Ir_site_before_it_was_emptied": {"neighbours_A": {"Ir": [2.72, 2.72, 2.72, 2.72, 2.72, 2.72, 2.72, 2.72, 2.72, 2.72, 2.72, 2.72]}, "next_atom_beyond_those_A": 3.84, "Voronoi_volume_A3": 14.2}, "nearest_atom_to_that_site_now_A": 2.68, "Ru_to_that_A": 5.42, "over_the_lowest_form_eV": {"r²SCAN": 0.0}}, {"form": "B", "Ru": {"neighbours_A": {"Ir": [2.71, 2.71, 2.71, 2.71, 2.71, 2.71, 2.71, 2.71, 2.71, 2.71, 2.73, 2.73]}, "next_atom_beyond_those_A": 3.84, "Voronoi_volume_A3": 14.1, "from_the_nearest_Ir_site_A": 0.0, "Bader_charge_e": 0.38}, "emptiest_Ir_site_before_it_was_emptied": {"neighbours_A": {"Ir": [2.72, 2.72, 2.72, 2.72, 2.72, 2.72, 2.72, 2.72, 2.72, 2.72, 2.72, 2.72]}, "next_atom_beyond_those_A": 3.84, "Voronoi_volume_A3": 14.2}, "nearest_atom_to_that_site_now_A": 2.68, "Ru_to_that_A": 6.08, "over_the_lowest_form_eV": {"r²SCAN": 0.03}}, {"form": "C", "Ru": {"neighbours_A": {"Ir": [2.67, 2.68, 2.68, 2.68, 2.69, 2.69, 2.7, 2.72, 2.72, 2.72, 2.72]}, "next_atom_beyond_those_A": 3.8, "Voronoi_volume_A3": 14.9, "from_the_nearest_Ir_site_A": 0.02, "Bader_charge_e": 0.39}, "emptiest_Ir_site_before_it_was_emptied": {"neighbours_A": {"Ir": [2.72, 2.72, 2.72, 2.72, 2.72, 2.72, 2.72, 2.72, 2.72, 2.72, 2.72, 2.72]}, "next_atom_beyond_those_A": 3.84, "Voronoi_volume_A3": 14.2}, "nearest_atom_to_that_site_now_A": 2.67, "Ru_to_that_A": 2.7, "over_the_lowest_form_eV": {"r²SCAN": 0.14}}], "lowest_form_over_the_lowest_state_of_Ru_here_eV": {"r²SCAN": 1.66, "PBEsol": 1.9, "RPBE": 1.57}, "main_hops": [{"hop": 1, "between_forms": ["C", "C"], "atoms_that_move_A": [["Ru", 2.68]], "Ru_at_the_top": {"neighbours_A": {"Ir": [2.47, 2.47, 2.47, 2.47, 2.92, 2.92, 2.93, 2.93]}, "next_atom_beyond_those_A": 3.58, "Voronoi_volume_A3": 17.6, "Bader_charge_e": 0.53, "moment_muB": 1.6}, "top_over_its_two_ends_eV": {"r²SCAN": [2.61, 2.61]}, "top_over_the_lowest_form_eV": {"r²SCAN": 2.76}}], "lowest_route_in_any_direction": {"hops_in_a_repeat": 4, "repeat_A": 2.72, "highest_hop": 1, "migration_barrier_eV": {"r²SCAN": 2.76, "PBEsol": 3.0, "RPBE": 2.68}}}, {"defect": "Ru as an interstitial, or on a site beside an interstitial Ir atom", "not_calculated": "The learned potential put this defect's forms, and any routes that it found, over 1 eV above another's."}], "at_the_boundary": [{"defect": "Ru on a site", "searched": {"PET-MAD": {"starts": 23, "forms": 7}, "r²SCAN": {"forms": 4}}, "forms": [{"form": "A", "Ru": {"height_A": 3.67, "neighbours_A": {"Ir": [2.66, 2.7, 2.7, 2.71, 2.71, 2.71, 2.71, 2.71, 2.71, 2.72, 2.74, 2.74]}, "next_atom_beyond_those_A": 3.81, "Voronoi_volume_A3": 14.1, "from_the_nearest_Ir_site_A": 0.01, "Bader_charge_e": 0.41}, "over_the_lowest_form_eV": {"r²SCAN": 0.0}}, {"form": "B", "Ru": {"height_A": 4.31, "neighbours_A": {"Ir": [2.69, 2.69, 2.69, 2.69, 2.71, 2.71, 2.71, 2.71, 2.71, 2.71, 2.72, 2.72]}, "next_atom_beyond_those_A": 3.83, "Voronoi_volume_A3": 14.0, "from_the_nearest_Ir_site_A": 0.0, "Bader_charge_e": 0.38}, "over_the_lowest_form_eV": {"r²SCAN": 0.06}}], "lowest_form_over_the_lowest_state_of_Ru_here_eV": {"r²SCAN": 0.0, "PBEsol": 0.0, "RPBE": 0.0}}, {"defect": "Ru in place of Ir, with one Ir vacancy", "searched": {"PET-MAD": {"starts": 176, "forms": 184, "paths": 572}, "r²SCAN": {"forms": 26, "paths": 19, "further_tops_looked_at": 3}}, "forms": [{"form": "A", "Ru": {"height_A": 3.05, "neighbours_A": {"Ir": [2.63, 2.66, 2.66, 2.7, 2.71, 2.71, 2.71, 2.71, 2.71, 2.72, 2.73, 2.73]}, "next_atom_beyond_those_A": 3.78, "Voronoi_volume_A3": 13.9, "from_the_nearest_Ir_site_A": 0.01, "Bader_charge_e": 0.4}, "emptiest_Ir_site_before_it_was_emptied": {"height_A": 3.05, "neighbours_A": {"Ir": [2.65, 2.68, 2.68, 2.71, 2.72, 2.72, 2.72, 2.72, 2.72, 2.72, 2.72, 2.72]}, "next_atom_beyond_those_A": 3.8, "Voronoi_volume_A3": 14.0}, "nearest_atom_to_that_site_now_A": 2.55, "Ru_to_that_A": 5.44, "over_the_lowest_form_eV": {"r²SCAN": 0.0}}, {"form": "B", "Ru": {"height_A": 3.65, "neighbours_A": {"Ir": [2.65, 2.69, 2.71, 2.71, 2.71, 2.72, 2.72, 2.72, 2.72, 2.72, 2.72, 2.73]}, "next_atom_beyond_those_A": 3.81, "Voronoi_volume_A3": 14.1, "from_the_nearest_Ir_site_A": 0.03, "Bader_charge_e": 0.4}, "emptiest_Ir_site_before_it_was_emptied": {"height_A": 3.05, "neighbours_A": {"Ir": [2.65, 2.68, 2.68, 2.71, 2.72, 2.72, 2.72, 2.72, 2.72, 2.72, 2.72, 2.72]}, "next_atom_beyond_those_A": 3.8, "Voronoi_volume_A3": 14.0}, "nearest_atom_to_that_site_now_A": 2.55, "Ru_to_that_A": 4.71, "over_the_lowest_form_eV": {"r²SCAN": 0.02}}, {"form": "C", "Ru": {"height_A": 3.64, "neighbours_A": {"Ir": [2.64, 2.69, 2.69, 2.69, 2.7, 2.71, 2.72, 2.72, 2.73, 2.73, 2.73, 2.75]}, "next_atom_beyond_those_A": 3.81, "Voronoi_volume_A3": 14.0, "from_the_nearest_Ir_site_A": 0.04, "Bader_charge_e": 0.41}, "emptiest_Ir_site_before_it_was_emptied": {"height_A": 1.17, "neighbours_A": {"Ir": [2.56, 2.64, 2.64, 2.68, 2.68, 2.68, 2.72, 2.72, 2.76, 2.76]}, "next_atom_beyond_those_A": 3.37, "Voronoi_volume_A3": 15.4}, "nearest_atom_to_that_site_now_A": 2.5, "Ru_to_that_A": 3.78, "over_the_lowest_form_eV": {"r²SCAN": 0.06}}, {"form": "D", "Ru": {"height_A": 1.13, "neighbours_A": {"Ir": [2.53, 2.58, 2.61, 2.65, 2.66, 2.68, 2.72, 2.79, 2.82]}, "next_atom_beyond_those_A": 3.28, "Voronoi_volume_A3": 16.5, "from_the_nearest_Ir_site_A": 0.06, "Bader_charge_e": 0.39}, "emptiest_Ir_site_before_it_was_emptied": {"height_A": 1.17, "neighbours_A": {"Ir": [2.56, 2.64, 2.64, 2.68, 2.68, 2.68, 2.72, 2.72, 2.76, 2.76]}, "next_atom_beyond_those_A": 3.37, "Voronoi_volume_A3": 15.4}, "nearest_atom_to_that_site_now_A": 2.49, "Ru_to_that_A": 2.71, "over_the_lowest_form_eV": {"r²SCAN": 0.2}}, {"form": "E", "Ru": {"height_A": 0.54, "neighbours_A": {"Ir": [2.55, 2.58, 2.58, 2.6, 2.61, 2.67, 2.67, 2.77, 2.82]}, "next_atom_beyond_those_A": 3.69, "Voronoi_volume_A3": 16.1, "from_the_nearest_Ir_site_A": 0.13, "Bader_charge_e": 0.35}, "emptiest_Ir_site_before_it_was_emptied": {"height_A": 1.17, "neighbours_A": {"Ir": [2.56, 2.64, 2.64, 2.68, 2.68, 2.68, 2.72, 2.72, 2.76, 2.76]}, "next_atom_beyond_those_A": 3.37, "Voronoi_volume_A3": 15.4}, "nearest_atom_to_that_site_now_A": 2.5, "Ru_to_that_A": 2.53, "over_the_lowest_form_eV": {"r²SCAN": 0.41}}, {"form": "F", "Ru": {"height_A": 1.07, "neighbours_A": {"Ir": [2.57, 2.57, 2.65, 2.66, 2.69, 2.74, 2.75, 2.79, 2.83, 3.13]}, "next_atom_beyond_those_A": 3.73, "Voronoi_volume_A3": 16.4, "from_the_nearest_Ir_site_A": 0.14, "Bader_charge_e": 0.38}, "emptiest_Ir_site_before_it_was_emptied": {"height_A": 0.55, "neighbours_A": {"Ir": [2.56, 2.64, 2.64, 2.65, 2.68, 2.68, 2.7, 2.7, 2.72, 2.72]}, "next_atom_beyond_those_A": 3.73, "Voronoi_volume_A3": 14.9}, "nearest_atom_to_that_site_now_A": 1.7, "Ru_to_that_A": 2.54, "host_atoms_well_off_their_sites": 1, "over_the_lowest_form_eV": {"r²SCAN": 0.93}}, {"form": "G", "Ru": {"height_A": 0.57, "neighbours_A": {"Ir": [2.58, 2.58, 2.6, 2.61, 2.67, 2.69, 2.69, 2.78, 2.8]}, "next_atom_beyond_those_A": 3.31, "Voronoi_volume_A3": 15.8, "from_the_nearest_Ir_site_A": 0.13, "Bader_charge_e": 0.36}, "emptiest_Ir_site_before_it_was_emptied": {"height_A": 1.17, "neighbours_A": {"Ir": [2.56, 2.64, 2.64, 2.68, 2.68, 2.68, 2.72, 2.72, 2.76, 2.76]}, "next_atom_beyond_those_A": 3.37, "Voronoi_volume_A3": 15.4}, "nearest_atom_to_that_site_now_A": 1.56, "Ru_to_that_A": 4.54, "host_atoms_well_off_their_sites": 1, "over_the_lowest_form_eV": {"r²SCAN": 1.5}}], "lowest_form_over_the_lowest_state_of_Ru_here_eV": {"r²SCAN": 1.37, "PBEsol": 1.63, "RPBE": 1.31}, "main_hops": [{"hop": 1, "between_forms": ["D", "D"], "atoms_that_move_A": [["Ru", 2.69]], "Ru_at_the_top": {"height_A": 0.62, "neighbours_A": {"Ir": [2.41, 2.46, 2.67, 2.69, 2.78, 3.01, 3.01, 3.02]}, "next_atom_beyond_those_A": 3.26, "Voronoi_volume_A3": 18.4, "Bader_charge_e": 0.5, "moment_muB": 1.37}, "top_over_its_two_ends_eV": {"r²SCAN": [1.32, 1.32]}, "top_over_the_lowest_form_eV": {"r²SCAN": 1.53}}, {"hop": 2, "between_forms": ["one that isn't listed", "one that isn't listed"], "atoms_that_move_A": [["Ir", 1.54]], "Ir_at_the_top": {"height_A": 0.6, "neighbours_A": {"Ir": [2.44, 2.48, 2.68, 2.68, 2.82, 2.97, 2.97, 3.01]}, "next_atom_beyond_those_A": 3.3, "Voronoi_volume_A3": 18.6, "Bader_charge_e": 0.08}, "top_over_the_lowest_form_eV": {"r²SCAN": 1.55}}, {"hop": 3, "between_forms": ["one that isn't listed", "one that isn't listed"], "atoms_that_move_A": [["Ir", 1.55]], "Ir_at_the_top": {"height_A": 0.6, "neighbours_A": {"Ir": [2.44, 2.49, 2.68, 2.68, 2.8, 2.97, 2.98, 3.01]}, "next_atom_beyond_those_A": 3.3, "Voronoi_volume_A3": 18.6, "Bader_charge_e": 0.08}, "top_over_the_lowest_form_eV": {"r²SCAN": 1.55}}, {"hop": 4, "between_forms": ["one that isn't listed", "one that isn't listed"], "atoms_that_move_A": [["Ir", 2.46], ["Ir", 1.06]], "Ir_at_the_top": {"height_A": 0.34, "neighbours_A": {"Ir": [2.43, 2.5, 2.59, 2.61, 2.65, 2.67]}, "next_atom_beyond_those_A": 3.1, "Voronoi_volume_A3": 17.2, "Bader_charge_e": 0.03}, "top_over_the_lowest_form_eV": {"r²SCAN": 1.62}}, {"hop": 5, "between_forms": ["one that isn't listed", "G"], "atoms_that_move_A": [["Ir", 1.55]], "Ir_at_the_top": {"height_A": 0.6, "neighbours_A": {"Ir": [2.44, 2.48, 2.68, 2.69, 2.82, 2.95, 3.0], "Ru": [2.94]}, "next_atom_beyond_those_A": 3.3, "Voronoi_volume_A3": 18.5, "Bader_charge_e": 0.05}, "top_over_the_lowest_form_eV": {"r²SCAN": 1.73}}, {"hop": 6, "between_forms": ["F", "E"], "atoms_that_move_A": [["Ru", 2.42], ["Ir", 1.03]], "Ru_at_the_top": {"height_A": 0.32, "neighbours_A": {"Ir": [2.4, 2.49, 2.59, 2.61, 2.63, 2.68]}, "next_atom_beyond_those_A": 3.08, "Voronoi_volume_A3": 17.0, "Bader_charge_e": 0.41, "moment_muB": 0.81}, "top_over_its_two_ends_eV": {"r²SCAN": [0.81, 1.33]}, "top_over_the_lowest_form_eV": {"r²SCAN": 1.74}}, {"hop": 7, "between_forms": ["one that isn't listed", "one that isn't listed"], "atoms_that_move_A": [["Ir", 2.47], ["Ir", 1.05]], "Ir_at_the_top": {"height_A": 0.33, "neighbours_A": {"Ir": [2.43, 2.51, 2.59, 2.61, 2.64, 2.67]}, "next_atom_beyond_those_A": 3.06, "Voronoi_volume_A3": 17.1, "Bader_charge_e": 0.01}, "top_over_the_lowest_form_eV": {"r²SCAN": 1.76}}, {"hop": 8, "between_forms": ["G", "E"], "atoms_that_move_A": [["Ir", 1.56]], "Ir_at_the_top": {"height_A": 0.6, "neighbours_A": {"Ir": [2.44, 2.48, 2.68, 2.68, 2.81, 2.96, 2.97, 3.0]}, "next_atom_beyond_those_A": 3.29, "Voronoi_volume_A3": 18.5, "Bader_charge_e": 0.08}, "top_over_its_two_ends_eV": {"r²SCAN": [0.27, 1.36]}, "top_over_the_lowest_form_eV": {"r²SCAN": 1.77}}], "lowest_route_along_[1-10]": {"hops_in_a_repeat": 15, "repeat_A": {"[1-10]": 2.72, "[11-4]": 0.0}, "highest_hop": 4, "migration_barrier_eV": {"r²SCAN": 1.62, "PBEsol": 1.54, "RPBE": 1.44}}, "lowest_route_along_[11-4]": {"hops_in_a_repeat": 26, "repeat_A": {"[1-10]": 2.72, "[11-4]": 8.16}, "highest_hop": 8, "migration_barrier_eV": {"r²SCAN": 1.77, "PBEsol": 1.72, "RPBE": 1.59}}}, {"defect": "Ru as an interstitial, or on a site beside an interstitial Ir atom", "not_calculated": "The learned potential put this defect's forms, and any routes that it found, over 1 eV above another's."}], "result": {"in the perfect crystal": {"carried_in_r²SCAN_by": "Ru in place of Ir, with one Ir vacancy", "activation_energy_eV": {"r²SCAN": 4.42, "PBEsol": 4.9, "RPBE": 4.26}}, "along [1-10]": {"carried_in_r²SCAN_by": "Ru in place of Ir, with one Ir vacancy", "activation_energy_eV": {"r²SCAN": 2.99, "PBEsol": 3.17, "RPBE": 2.75}}, "along [11-4]": {"carried_in_r²SCAN_by": "Ru in place of Ir, with one Ir vacancy", "activation_energy_eV": {"r²SCAN": 3.14, "PBEsol": 3.36, "RPBE": 2.9}}, "segregation_energy_eV_negative_if_bound": {"r²SCAN": -0.06, "PBEsol": -0.05, "RPBE": -0.05}, "easiest_top_over_the_lowest_state_in_the_perfect_crystal_eV": {"r²SCAN": 2.94, "PBEsol": 3.12, "RPBE": 2.7}, "easiest_direction_less_the_perfect_crystal_eV": {"r²SCAN": -1.43, "PBEsol": -1.73, "RPBE": -1.51}, "agreement": "The methods agree on the sign. In r²SCAN, PBEsol and RPBE the activation energy is lower along the boundary. They span 0.30 eV, or 17% of the largest.", "with_the_segregation_energy_counted": {"about": "That difference plus the segregation energy is the change in the activation energy of the flux of Ru, while it's dilute and in equilibrium with the perfect crystal. A strongly bound one soon fills its sites, and then gains less.", "easiest_direction_less_the_perfect_crystal_eV": {"r²SCAN": -1.48, "PBEsol": -1.78, "RPBE": -1.55}, "agreement": "The methods agree on the sign. In r²SCAN, PBEsol and RPBE that flux has a lower activation energy along the boundary. They span 0.30 eV, or 17% of the largest."}, "log10_rates": {"about": "The common logarithm of (kT/h) exp(−E/kT), per second, with that activation energy as E. The prefactor is assumed, and entropies and correlation are left out, so it may be off by a few powers of ten.", "at_100_C": {"easiest direction": {"r²SCAN": -27.5, "PBEsol": -29.9, "RPBE": -24.3, "spread": 5.6}, "perfect crystal": {"r²SCAN": -46.8, "PBEsol": -53.3, "RPBE": -44.6, "spread": 8.7}}, "at_400_C": {"easiest direction": {"r²SCAN": -9.2, "PBEsol": -10.6, "RPBE": -7.4, "spread": 3.2}, "perfect crystal": {"r²SCAN": -19.9, "PBEsol": -23.5, "RPBE": -18.7, "spread": 4.8}}}}, "structures": {"of": "Ru in place of Ir, with one Ir vacancy, at the boundary, relaxed in r²SCAN", "cell_A": [[5.4376, 8.1564, 0.0], [-5.4376, 8.1564, 0.0], [0.0, 0.0, 24.9579]], "boundary_at_z_A": 12.48, "symbols": "Ir Ir Ir Ir Ir Ir Ir Ir Ir Ir Ir Ir Ir Ir Ir Ir Ir Ir Ir Ir Ir Ir Ir Ir Ir Ir Ir Ir Ir Ir Ir Ir Ir Ir Ir Ir Ir Ir Ir Ir Ir Ir Ir Ir Ir Ir Ir Ir Ir Ir Ir Ir Ir Ir Ir Ir Ir Ir Ir Ir Ir Ir Ir Ir Ir Ir Ir Ir Ir Ir Ir Ir Ir Ir Ir Ir Ir Ir Ir Ir Ir Ir Ir Ir Ir Ir Ir Ir Ir Ir Ir Ir Ir Ir Ir Ir Ir Ir Ir Ir Ir Ir Ir Ir Ir Ir Ir Ir Ir Ir Ir Ir Ir Ir Ir Ir Ir Ir Ir Ir Ir Ir Ir Ir Ir Ir Ir Ir Ir Ir Ir Ir Ir Ir Ir Ir Ir Ir Ir Ir Ir Ir Ir Ir Ir Ir Ir Ir Ir Ir Ru", "lowest_form_A": [[-0.68, 14.33, 0.55], [-2.04, 8.36, 1.16], [-0.68, 10.69, 1.72], [-2.04, 14.77, 23.24], [-0.68, 12.43, 23.79], [-2.04, 10.25, 24.41], [2.04, 6.18, 0.55], [0.68, 0.2, 1.16], [2.04, 2.53, 1.72], [0.68, 6.61, 23.24], [2.04, 4.28, 23.79], [0.68, 2.1, 24.41], [2.04, 14.33, 0.55], [0.68, 8.36, 1.16], [2.04, 10.69, 1.72], [0.68, 14.77, 23.24], [2.04, 12.43, 23.79], [0.68, 10.25, 24.41], [4.76, 14.33, 0.55], [3.4, 8.36, 1.16], [4.76, 10.69, 1.72], [3.4, 14.77, 23.24], [4.76, 12.43, 23.79], [3.4, 10.25, 24.41], [-2.04, 12.91, 2.4], [-0.68, 15.18, 3.06], [-2.04, 9.3, 3.68], [-0.68, 11.55, 4.31], [-2.04, 13.82, 4.98], [-0.68, 16.11, 5.61], [-2.04, 10.2, 6.25], [-0.68, 12.45, 6.89], [-2.04, 14.72, 7.52], [-0.68, 8.82, 8.18], [-2.04, 11.1, 8.81], [-2.04, 15.63, 10.06], [-0.68, 9.7, 10.75], [-2.04, 12.04, 11.31], [-0.68, 14.21, 11.92], [-2.04, 10.14, 13.01], [-0.68, 16.14, 13.61], [-2.04, 13.78, 14.18], [-0.68, 11.56, 14.87], [-2.04, 9.29, 15.52], [-0.68, 15.18, 16.14], [-2.04, 12.92, 16.77], [-0.68, 10.65, 17.44], [-2.04, 8.36, 18.07], [-0.68, 14.28, 18.7], [-2.04, 12.03, 19.34], [-0.68, 9.74, 19.97], [-2.04, 15.63, 20.64], [-0.68, 13.38, 21.27], [-2.04, 11.1, 21.9], [-0.68, 8.84, 22.55], [0.68, 4.76, 2.4], [2.04, 7.02, 3.06], [0.68, 1.13, 3.69], [2.04, 3.4, 4.31], [0.67, 5.67, 4.99], [2.04, 7.95, 5.6], [0.68, 2.04, 6.24], [2.02, 4.29, 6.89], [0.67, 6.57, 7.53], [2.03, 0.68, 8.17], [0.66, 2.97, 8.81], [2.03, 5.21, 9.42], [0.67, 7.44, 10.06], [2.05, 1.53, 10.75], [0.62, 3.92, 11.27], [2.03, 6.05, 11.91], [0.69, 2.0, 12.99], [2.03, 7.96, 13.63], [0.67, 5.62, 14.18], [2.04, 3.4, 14.87], [0.68, 1.14, 15.51], [2.04, 7.02, 16.14], [0.68, 4.76, 16.77], [2.04, 2.49, 17.44], [0.68, 0.21, 18.07], [2.04, 6.12, 18.71], [0.68, 3.87, 19.35], [2.04, 1.59, 19.97], [0.68, 7.48, 20.65], [2.04, 5.22, 21.27], [0.68, 2.94, 21.9], [2.04, 0.68, 22.55], [0.68, 12.91, 2.4], [2.04, 15.18, 3.06], [0.68, 9.3, 3.68], [2.04, 11.56, 4.31], [0.68, 13.82, 4.98], [2.04, 16.1, 5.6], [0.68, 10.2, 6.25], [2.06, 12.45, 6.89], [0.68, 14.72, 7.52], [2.05, 8.84, 8.17], [0.68, 11.1, 8.81], [2.05, 13.36, 9.42], [0.68, 15.63, 10.06], [2.02, 9.69, 10.75], [0.68, 12.04, 11.31], [2.05, 14.21, 11.91], [0.68, 10.14, 13.01], [2.04, 16.11, 13.63], [0.68, 13.78, 14.18], [2.04, 11.56, 14.87], [0.68, 9.29, 15.52], [2.04, 15.17, 16.14], [0.68, 12.92, 16.77], [2.04, 10.65, 17.44], [0.68, 8.36, 18.07], [2.04, 14.27, 18.71], [0.68, 12.03, 19.35], [2.04, 9.74, 19.97], [0.68, 15.63, 20.64], [2.04, 13.38, 21.27], [0.68, 11.1, 21.9], [2.04, 8.84, 22.55], [3.4, 12.91, 2.4], [4.76, 15.18, 3.06], [3.4, 9.29, 3.69], [4.76, 11.56, 4.32], [3.4, 13.83, 4.99], [4.76, 16.11, 5.61], [3.4, 10.2, 6.25], [4.76, 12.46, 6.93], [3.41, 14.73, 7.53], [4.76, 8.84, 8.17], [3.41, 11.13, 8.81], [3.41, 15.6, 10.07], [4.76, 9.73, 10.73], [3.46, 12.08, 11.27], [4.76, 14.23, 11.82], [3.39, 10.15, 12.99], [4.76, 16.09, 13.63], [3.4, 13.78, 14.18], [4.76, 11.56, 14.86], [3.39, 9.29, 15.51], [4.76, 15.17, 16.14], [3.4, 12.92, 16.77], [4.76, 10.65, 17.44], [3.4, 8.36, 18.07], [4.76, 14.27, 18.71], [3.4, 12.03, 19.34], [4.76, 9.74, 19.97], [3.4, 15.63, 20.65], [4.76, 13.38, 21.27], [3.4, 11.1, 21.9], [4.76, 8.84, 22.55], [-0.68, 13.36, 9.43]], "top_of_the_easiest_route_A": [[-0.68, 14.33, 0.55], [-2.04, 8.36, 1.16], [-0.68, 10.69, 1.72], [-2.04, 14.77, 23.24], [-0.68, 12.43, 23.79], [-2.04, 10.25, 24.41], [2.04, 6.18, 0.55], [0.68, 0.2, 1.16], [2.04, 2.53, 1.72], [0.68, 6.61, 23.24], [2.04, 4.28, 23.79], [0.68, 2.1, 24.41], [2.04, 14.33, 0.55], [0.68, 8.36, 1.16], [2.04, 10.69, 1.72], [0.68, 14.77, 23.24], [2.04, 12.43, 23.79], [0.68, 10.25, 24.41], [4.76, 14.33, 0.55], [3.4, 8.36, 1.16], [4.76, 10.69, 1.72], [3.4, 14.77, 23.24], [4.76, 12.43, 23.79], [3.4, 10.25, 24.41], [-2.03, 12.92, 2.41], [-0.68, 15.19, 3.06], [-2.03, 9.31, 3.69], [-0.67, 11.57, 4.32], [-2.03, 13.84, 4.99], [-0.66, 16.12, 5.62], [-2.02, 10.22, 6.25], [-0.66, 12.48, 6.9], [-2.02, 14.76, 7.55], [-0.66, 8.87, 8.19], [-2.01, 11.14, 8.84], [-0.66, 13.4, 9.49], [-2.02, 15.7, 10.16], [-0.64, 9.75, 10.74], [-0.68, 14.3, 12.02], [-2.01, 10.1, 12.99], [-1.77, 17.38, 12.82], [-2.06, 13.74, 14.17], [-0.7, 11.52, 14.87], [-2.06, 9.25, 15.51], [-0.7, 15.14, 16.1], [-2.06, 12.88, 16.76], [-0.7, 10.62, 17.44], [-2.06, 8.34, 18.07], [-0.69, 14.24, 18.69], [-2.06, 11.99, 19.34], [-0.69, 9.72, 19.97], [-2.05, 15.61, 20.64], [-0.69, 13.36, 21.25], [-2.04, 11.09, 21.9], [-0.68, 8.83, 22.55], [0.69, 4.77, 2.41], [2.05, 7.04, 3.06], [0.69, 1.15, 3.68], [2.05, 3.41, 4.31], [0.69, 5.69, 4.98], [2.04, 7.97, 5.64], [0.69, 2.06, 6.25], [2.07, 4.32, 6.88], [0.7, 6.6, 7.52], [2.06, 0.72, 8.19], [0.71, 3.01, 8.79], [2.07, 5.24, 9.45], [0.7, 7.5, 10.12], [2.08, 1.61, 10.73], [0.67, 3.89, 11.33], [2.03, 6.06, 11.94], [0.67, 1.89, 12.99], [1.92, 7.83, 13.76], [0.66, 5.54, 14.18], [2.02, 3.34, 14.84], [0.63, 1.1, 15.5], [2.03, 6.96, 16.18], [0.66, 4.7, 16.76], [2.01, 2.45, 17.43], [0.65, 0.18, 18.06], [2.02, 6.07, 18.71], [0.66, 3.84, 19.35], [2.02, 1.56, 19.97], [0.67, 7.45, 20.65], [2.03, 5.2, 21.28], [0.68, 2.93, 21.9], [2.04, 0.67, 22.54], [0.68, 12.92, 2.41], [2.04, 15.19, 3.06], [0.69, 9.31, 3.69], [2.05, 11.57, 4.31], [0.69, 13.85, 4.98], [2.05, 16.13, 5.61], [0.7, 10.22, 6.26], [2.06, 12.47, 6.89], [0.7, 14.76, 7.52], [2.06, 8.88, 8.22], [0.71, 11.14, 8.83], [2.06, 13.41, 9.43], [0.7, 15.66, 10.11], [2.11, 9.84, 10.76], [0.71, 12.07, 11.36], [2.08, 14.2, 11.94], [0.69, 10.07, 13.01], [2.02, 16.09, 13.65], [0.64, 13.8, 14.19], [2.02, 11.53, 14.83], [0.66, 9.27, 15.53], [2.0, 15.15, 16.14], [0.66, 12.88, 16.75], [2.03, 10.61, 17.43], [0.67, 8.33, 18.08], [2.02, 14.25, 18.7], [0.67, 12.0, 19.34], [2.03, 9.72, 19.98], [0.67, 15.61, 20.64], [2.03, 13.36, 21.27], [0.67, 11.09, 21.89], [2.04, 8.83, 22.55], [3.4, 12.92, 2.41], [4.76, 15.19, 3.06], [3.41, 9.31, 3.7], [4.77, 11.57, 4.31], [3.41, 13.84, 4.98], [4.77, 16.13, 5.61], [3.41, 10.22, 6.25], [4.77, 12.47, 6.88], [3.42, 14.75, 7.52], [4.78, 8.87, 8.19], [3.42, 11.16, 8.81], [4.77, 13.4, 9.42], [3.42, 15.65, 10.09], [4.82, 9.81, 10.67], [4.68, 14.14, 11.93], [3.35, 11.77, 12.4], [4.72, 16.07, 13.64], [3.38, 13.75, 14.21], [4.73, 11.48, 14.83], [3.39, 9.24, 15.47], [4.74, 15.13, 16.15], [3.38, 12.88, 16.79], [4.73, 10.61, 17.43], [3.38, 8.33, 18.06], [4.74, 14.24, 18.71], [3.38, 12.0, 19.35], [4.74, 9.72, 19.97], [3.39, 15.61, 20.64], [4.75, 13.36, 21.27], [3.39, 11.09, 21.9], [4.75, 8.83, 22.55], [-2.02, 12.11, 11.37]]}, "notes_on_the_results": {"doubts": ["For Ru in place of Ir, with one Ir vacancy, in the perfect crystal: the final single point at its highest point in any direction is magnetic, which lowers it by 0.11 eV in r²SCAN, and it wasn't relaxed in that state."]}, "run_times": ["search for forms and paths on the learned potential PET-MAD, 15 runs (107 to 152 atoms): 2 to 4,686 s each on 8 vCPUs (AMD EPYC, Intel Xeon).", "search for forms and paths on the learned potential PET-MAD, 2 runs (151 to 153 atoms): 3,052 to 3,550 s each on 16 vCPUs (AMD EPYC).", "force constants on the learned potential PET-MAD, from which DFT's optimiser starts, 21 runs (151 to 152 atoms): 47 to 188 s each on 8 vCPUs (AMD EPYC, Intel Xeon).", "r²SCAN relaxations of forms, paths and saddles in the DFT code, 22 runs (151 to 152 atoms): 15 to 205 s each on one H100.", "r²SCAN single point, with a search for lower electronic states, in the DFT code, 21 runs (107 to 152 atoms): 45 to 83 s each on one H100.", "PBEsol stresses of the perfect crystal, for its lattice, in the DFT code (1 atoms): 5 s on 16 vCPUs (AMD EPYC).", "PBEsol single point, with a search for lower electronic states, in the DFT code, 8 runs (151 to 152 atoms): 23 to 35 s each on one H100.", "RPBE stresses of the perfect crystal, for its lattice, in the DFT code (1 atoms): 5 s on 16 vCPUs (AMD EPYC).", "RPBE single point, with a search for lower electronic states, in the DFT code, 8 runs (151 to 152 atoms): 25 to 34 s each on one H100.", "r²SCAN single point, with a search for lower electronic states, in the DFT code, 2 runs (108 to 152 atoms): 49 to 52 s each on one H200.", "r²SCAN relaxations of forms, paths and saddles in the DFT code, 7 runs (107 to 108 atoms): 342 to 1,075 s each on 8 vCPUs (AMD EPYC 9755, Intel Xeon).", "r²SCAN single point, with a search for lower electronic states, in the DFT code (108 atoms): 365 s on 16 vCPUs (AMD EPYC).", "PBEsol single point, with a search for lower electronic states, in the DFT code, 5 runs (107 to 108 atoms): 206 to 505 s each on 8 vCPUs (AMD EPYC, AMD EPYC 9755).", "RPBE single point, with a search for lower electronic states, in the DFT code, 5 runs (107 to 108 atoms): 249 to 1,251 s each on 8 vCPUs (AMD EPYC, AMD EPYC 9755)."]}